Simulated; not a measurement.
{"material": "R-3m PdCoO₂(01-15) on P-3m1 AgBiS₂(0001)", "family": "metals on semiconductors and insulators", "design": {"substrate": "AgBiS2", "film": "PdCoO2", "fit": 1}, "method": "Our DFT code. r²SCAN+rVV10 with PAW at 480 eV and a dipole correction, on two stoichiometric slabs that meet at one interface, in vacuum. A metal's slab is about 12 Å thick, and another's about 18 to 22 Å, or less in the densest crystals. The learned potential PET-MAD, with D3, thins the strained film, relaxes each slab's far face, and searches the placings of a few stored endings. It moves a magnetic metal, and some other magnets, only as a whole, and those thin as a usual metal does. For up to three pairs of endings, DFT then relaxes up to 6 Å on each side of the interface, with the rest of the film rigid, and the same atoms of each slab alone. The values are those of the pair with the highest work of separation less the cost of its two cuts, which is the potential's less what the bare slabs gain in DFT. Band edges are the unstrained bulk crystals' in HSE06, plus spin–orbit shifts from r²SCAN in VASP where an element is as heavy as Cu (in a magnet, only with Se, Br, Te or I). They are lined up by the atoms' potentials in each slab's middle, and followed to the interface along any field there. Where a metal's carriers enter r²SCAN's own bands, they are read just behind the relaxed atoms. The crystals were relaxed once beforehand in VASP's r²SCAN+rVV10, and PET-MAD ranked their faces.", "check_against_measurements": {"summary": "The barriers were compared with published measurements on 249 pairs, whatever face was measured and with a pair's two barriers related by its measured gap, and were 0.45 eV off for electrons and 0.53 for holes (root mean square), with the largest misses on wide gaps. Their differences between two substrates under one metal beat predicting none, though for electrons only narrowly without the gaps of over 5 eV, but those between two metals on one substrate didn't: they were 0.44 eV off against 0.38, though 70% of those measured at 0.2 eV or more had the right sign. The works were compared with those of 62 pairs, mostly from liquid drops on ceramics or glass and then raised by 28% (the median by which the solid metals' calculated surface energies exceed their liquids' measured surface tensions), and were 0.76 J/m² too high on average, most of all on nitrides, SiC and diamond, and their differences were worse than predicting none (1.04 against 0.54 J/m²). The dipole is unchecked. Where two metals' barriers were calculated to differ by 0.65 eV or more, the measured difference was typically a third of that, so a ranking of metals is the calculation's, and may not hold in real contacts. The 25 electron barriers that were calculated at 0.6 eV or less, with 1.5 eV or more for holes, were 0.5 eV too low on average. About a fifth of the library was added after this comparison: most of its magnets, ordered alloys and semimetals, every crystal of over 24 atoms, and those with Pr, Nd or a noble gas. Eleven electron barriers with those metals, seven of them Cr's, were then 0.77 eV off, or 0.43 without Cr on BN, which was 2.2 eV too low. Three more were stopped unfinished.", "properties": {"electron barrier": {"bar": "missed, with an error in a change of substrate of 0.63 eV, against a bar of 0.40 and 1.31 for predicting no change", "least_change_taken_as_resolved": "0.65 eV"}, "hole barrier": {"bar": "missed, with an error in a change of substrate of 0.80 eV, against a bar of 0.40 and 1.71 for predicting no change", "least_change_taken_as_resolved": "0.8 eV"}}, "failed": {"a barrier's change between two metals on one substrate": "an error of 0.44 eV, against a bar of 0.40 and 0.38 for predicting no change", "work of separation": "an error in a change of 1.04 J/m², against a bar of 0.45 and 0.54 for predicting no change"}}, "known_limit": "Against measurements of liquid metals on crystals with a gap, this method's works of separation did worse than predicting no change. They are those of ideal, clean faces, and can be many times the measured ones, above all on diamond, SiC and nitrides.", "no_result": "The electrons did not reach self-consistency.", "run_times": ["r²SCAN+rVV10 potentials and edges of a bulk crystal in our DFT code (12 atoms): 5 s on 16 vCPUs (AMD EPYC).", "HSE06 band edges of a bulk crystal in our DFT code (12 atoms): 21 s on 16 vCPUs (Intel Xeon).", "a step, with no result: 388 s on 16 vCPUs (AMD EPYC).", "structure search with the learned potential PET-MAD and D3 (168 atoms): 598 s on 16 vCPUs (AMD EPYC)."]}